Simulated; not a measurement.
{"title": "Ru dissolved in Ti₂AlN", "series": ["Guests in Ti₂AlN, between the sites", "Guests in Ti₂AlN, on the Al site", "Guests in Ti₂AlN, on the N site", "Guests in Ti₂AlN, on the Ti site", "Ru in conducting nitrides, between the sites", "Ru in conducting nitrides, on a metal's site", "Ru in conducting nitrides, on a non-metal's site"], "method": "Plane-wave PAW DFT in our DFT code, in a neutral periodic cell of the ideal crystal, of fixed size, at 0 K, with no zero-point energy or spin–orbit coupling. The learned potential PET-OMat-S 1.0 proposed starting structures, and gives none of the values. r²SCAN relaxed them with quicker settings: a 2×2×2 k-mesh, a smearing of 0.2 eV, coarser grids, larger cores for a host's late metals, and plane waves that fade out around 390 eV. r²SCAN's energies are single points at those structures, on a 6×6×5 mesh (interpolated from a coarser one) with that cutoff at 510 eV and a search for lower electronic and magnetic states, and are extrapolated from a smearing of 0.1 eV to none. PBEsol, RPBE and optB86b-vdW gave single points on the coarse mesh, with spin only where r²SCAN has moments and with those structures stretched to each one's own lattice, and take r²SCAN's correction for the mesh.", "definitions": "A solution energy is that of putting one guest atom in the crystal, and is positive where that costs energy. The guest comes from hexagonal close-packed Ru. A removed host atom joins its own pure element (hexagonal close-packed Ti; face-centred cubic Al; N₂ gas), so energies for different sites aren't for one equilibrium. A relaxation volume is by how much the defect would swell the crystal at a fixed shape (which the bulk modulus also assumes), from the cell's pressure. The strain energy is roughly what that swelling would take off the solution energy, and hasn't been taken off.", "known_errors": "These solution energies haven't been checked against measurements. In tests, a final mesh 1.6 times as dense moved 9 solution energies by 0.03 eV on average (0.9% of their size, and 0.06 eV at most). Cells of twice the size moved 15 solution energies by 0.05 eV on average (1.4% of their size, and 0.19 eV at most). VASP in our DFT code's place moved 9 solution energies by 0.01 eV on average (0.3% of their size, and 0.03 eV at most).", "host": {"name": "Ti₂AlN", "structure": "layered MAX phase", "space_group": "P6_3/mmc (194)", "r²SCAN lattice constants, Å": [2.977, 2.977, 13.621], "r²SCAN bulk modulus, GPa": 167, "supercell": "128 sites, at least 11.91 Å from their images", "formation energy, eV per atom": {"r²SCAN": -1.3, "PBEsol": -1.29, "RPBE": -1.07, "optB86b-vdW": -1.28}, "r²SCAN mean Bader charges, e": {"Ti": 1.36, "Al": -0.84, "N": -1.88}}, "sites": {"on the Ti site": {"solution energy, eV": {"against pure Ti": {"r²SCAN": 2.17, "PBEsol": 2.24, "RPBE": 2.09, "optB86b-vdW": 2.2}}, "agreement": "r²SCAN, PBEsol, RPBE and optB86b-vdW put it from 2.09 to 2.24 eV, a spread of 7% of r²SCAN's value.", "in r²SCAN": {"guest's nearest atoms' distances, Å": {"N": [2.22, 2.22, 2.22], "Al": [2.64, 2.65, 2.65]}, "guest's Bader charge, e": -1.39, "guest's Bader volume, Å³": 22.4, "guest's moment, μB": 0.0, "relaxation volume, Å³": -3.2, "those distances in the perfect crystal, Å": {"N": [2.08, 2.08, 2.08]}, "guest's distance from the site, Å": 0.19, "largest move of a host atom, Å": 0.04, "strain energy of the fixed cell, eV": 0.0, "atoms around the guest (x y z from it, Å)": "N -1.52 -0.88 1.36; N 0.00 1.75 1.36; N 1.52 -0.88 1.36; Al 1.46 0.84 -2.04; Al -1.46 0.84 -2.04; Al 0.00 -1.68 -2.04; Ti -2.96 -0.01 0.19; Ti -1.49 -2.56 0.19; Ti -1.48 2.57 0.19; Ti 1.49 -2.56 0.19; Ti 1.48 2.57 0.19; Ti 2.96 0.00 0.19; Ti 1.46 0.84 2.49; Ti -1.47 0.85 2.49; Ti 0.00 -1.70 2.49"}}, "on the Al site": {"solution energy, eV": {"against pure Al": {"r²SCAN": 0.53, "PBEsol": 0.69, "RPBE": 0.55, "optB86b-vdW": 0.64}}, "agreement": "r²SCAN, PBEsol, RPBE and optB86b-vdW put it from 0.53 to 0.69 eV, a spread of 30% of r²SCAN's value.", "in r²SCAN": {"guest's nearest atoms' distances, Å": {"Ti": [2.8, 2.81, 2.81, 2.81, 2.82, 2.82], "Al": [2.88, 2.88, 2.88, 2.89, 2.89, 2.89]}, "guest's Bader charge, e": -2.31, "guest's Bader volume, Å³": 26.9, "guest's moment, μB": 0.0, "relaxation volume, Å³": -1.9, "those distances in the perfect crystal, Å": {"Ti": [2.82, 2.82, 2.82, 2.82, 2.82, 2.82], "Al": [2.98, 2.98, 2.98, 2.98, 2.98, 2.98]}, "guest's distance from the site, Å": 0.01, "largest move of a host atom, Å": 0.1, "strain energy of the fixed cell, eV": 0.0, "atoms around the guest (x y z from it, Å)": "Ti -1.46 -0.84 2.24; Ti -1.46 -0.84 -2.24; Ti 1.47 -0.84 2.24; Ti 1.47 -0.84 -2.25; Ti 0.00 1.70 2.24; Ti 0.00 1.70 -2.25; Al 1.43 -2.50 0.00; Al -1.45 2.49 0.00; Al -1.43 -2.50 0.00; Al 2.89 0.02 0.00; Al -2.89 0.02 0.00; Al 1.46 2.50 0.00"}}, "on the N site": {"solution energy, eV": {"against pure N": {"r²SCAN": 8.09, "PBEsol": 8.17, "RPBE": 7.01, "optB86b-vdW": 8.01}}, "agreement": "r²SCAN, PBEsol, RPBE and optB86b-vdW put it from 7.01 to 8.17 eV, a spread of 14% of r²SCAN's value.", "in r²SCAN": {"guest's nearest atoms' distances, Å": {"Ti": [2.16, 2.19, 2.2], "Al": [2.69, 2.71, 2.74]}, "guest's Bader charge, e": -2.46, "guest's Bader volume, Å³": 24.4, "guest's moment, μB": 0.0, "relaxation volume, Å³": 22.7, "those distances in the perfect crystal, Å": {"Ti": [2.08, 2.08, 2.08, 2.08, 2.08, 2.08]}, "guest's distance from the site, Å": 1.32, "largest move of a host atom, Å": 0.49, "strain energy of the fixed cell, eV": 0.16, "atoms around the guest (x y z from it, Å)": "Ti -1.86 -1.10 -0.10; Ti 0.07 2.19 -0.10; Ti 1.93 -1.06 -0.10; Al -1.45 0.87 2.10; Al 0.05 -1.71 2.09; Al 1.54 0.87 2.09; Ti -1.45 0.87 -2.42; Ti 0.05 -1.71 -2.42; Ti 1.54 0.87 -2.43; N -3.00 0.00 -1.35; N -1.48 -2.62 -1.35; N -1.46 2.64 -1.33; N 1.57 -2.61 -1.34; N 1.57 2.64 -1.35; N 3.08 0.01 -1.35; Ti -2.93 1.73 -0.18; Ti 0.04 -3.43 -0.18"}}, "added, as an interstitial": {"solution energy, eV": {"r²SCAN": 1.49, "PBEsol": 1.75, "RPBE": 1.54, "optB86b-vdW": 1.61}, "agreement": "r²SCAN, PBEsol, RPBE and optB86b-vdW put it from 1.49 to 1.75 eV, a spread of 17% of r²SCAN's value.", "in r²SCAN": {"form": "The guest lies off the sites, 0.98 Å from the nearest. Empty or shared site: Al (1.0 Å from the guest). An atom of Al lies off the sites, 2.27 Å from the guest.", "guest's nearest atoms' distances, Å": {"Al": [2.27, 2.36, 2.51, 2.74], "Ti": [2.56, 2.56, 2.85, 2.86]}, "guest's moment, μB": 0.0, "relaxation volume, Å³": 11.7, "atoms around the guest (x y z from it, Å)": "Al 2.22 -0.47 0.00; Al -2.34 0.28 0.00; Al -0.56 -2.45 0.00; Ti -0.57 1.09 -2.25; Ti -0.57 1.09 2.25; Al -0.50 2.69 0.00; Ti 0.95 -1.51 -2.23; Ti 0.95 -1.51 2.23; Ti -2.01 -1.47 -2.21; Ti -2.01 -1.47 2.21; Ti 2.44 1.09 -2.20; Ti 2.44 1.09 2.20", "strain energy of the fixed cell, eV": 0.04}}}, "run_times": ["r²SCAN relaxation of the perfect supercell, in our DFT code (128 atoms): 70 s on 16 vCPUs (AMD EPYC).", "r²SCAN single points at the full cutoff, on the fine mesh with a search for lower electronic states, and on the coarse mesh, in our DFT code, 9 runs (128 to 129 atoms): 373 to 1,243 s each on 32 vCPUs (AMD EPYC, Intel Xeon).", "single points in PBEsol, RPBE, optB86b-vdW, in our DFT code, 5 runs (128 to 129 atoms): 147 to 1,338 s each on 8 vCPUs (AMD EPYC).", "relaxations of a reference crystal or molecule in each functional, in our DFT code, 10 runs (2 to 8 atoms): 4 to 39 s each on 8 vCPUs (AMD EPYC).", "a search for single sites' forms with the learned potential PET-OMat-S 1.0, which only proposes structures, 3 runs (128 atoms): 72 to 93 s each on 4 vCPUs (AMD EPYC).", "r²SCAN relaxations of one site, in our DFT code, 3 runs (128 atoms): 243 to 349 s each on 8 vCPUs (AMD EPYC).", "a search for forms and paths with the learned potential PET-OMat-S 1.0, which only proposes structures (129 atoms): 1,391 s on 8 vCPUs (AMD EPYC).", "a stretch of the search for the lowest path, which is many r²SCAN relaxations and elastic bands, in our DFT code, 5 runs (129 atoms): 3 to 3,243 s each on 16 vCPUs (AMD EPYC, Intel Xeon).", "single points in HSE06, in our DFT code (129 atoms): 64 s on one H200."]}